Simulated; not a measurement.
{"series": "Adsorption of chlorinating gases on fluorinated α-Al₂O₃(0001), with 15.3 bridging F per nm², beyond DFT", "what_changes": "the gas", "about": "These values are gathered from the members' own records, and the series may have further members that aren't given here. A pair of members is compared in the methods that have both. The methods disagree on it if two put it in opposite orders, each by more than any stated margin, and it's otherwise too close to tell if one is within that margin. Signs are counted likewise. A percentage is null where the mean size is within the margin. Agreement between methods doesn't show that they're right.", "quantities": [{"quantity": "adsorption energy, in eV", "methods_and_checks": ["Plane-wave PAW DFT, with one adsorbate in a periodic slab's cell. A learned potential proposed the poses, r²SCAN+rVV10 relaxed the best, and the other functionals took its lowest structure, which they relaxed again on metals and left as it was elsewhere, so another form may be lower in them. Each value is for the lowest structure found in which the adsorbate stays whole, counted from the clean slab and the free adsorbate, and is negative for binding. A member that reacted in every start, or in effect in its lowest structure, is missing. Reactions weren't searched for and no barrier was calculated, so a member with no remark on a lower product may be only metastable too. Members can also differ in their cell, as each one's coverage shows, and unlike surfaces in their slab's thickness and in how fully they're ended. The methods beyond DFT are single points on r²SCAN+rVV10's structures. The RPA takes the whole slab and PBEsol's orbitals, and rSE adds renormalised single excitations. A CCSD(T)-corrected value is RPA+rSE's on the slab, or failing that r²SCAN+rVV10's, plus CCSD(T)'s difference from it on a capped cluster."], "members": [{"member": "HCl", "note": "0.7 per nm²; no bond to the surface; in r²SCAN+rVV10 its class is unchecked against measurements; in RPA+rSE its class is unchecked against measurements", "RPA+rSE": -0.13, "RPA": -0.09, "r²SCAN+rVV10": -0.15, "rev-vdW-DF2": -0.13, "RPBE-D3": -0.17, "HSE06-D3": -0.18, "ωB97M-V": -0.15}, {"member": "BCl3", "note": "0.7 per nm²; no bond to the surface; in r²SCAN+rVV10 its class is unchecked against measurements; in RPA+rSE its class is unchecked against measurements", "RPA+rSE": -0.25, "RPA": -0.2, "r²SCAN+rVV10": -0.31, "rev-vdW-DF2": -0.26, "RPBE-D3": -0.29, "HSE06-D3": -0.39, "ωB97M-V": -0.34}], "agreement": {"margin": 0.05, "all methods": {"on_each_member's_sign": {"agree": 2, "disagree": 0}, "on_each_pair's_order": {"agree": 1, "disagree": 0}}, "RPA against RPA+rSE": {"on_each_member's_sign": {"agree": 2, "disagree": 0}, "on_each_pair's_order": {"agree": 1, "disagree": 0}, "mean_difference": 0.045, "mean_absolute_difference_as_percent_of_the_mean_size": 23.7, "mean_absolute_difference_in_changes_between_members_as_percent_of_their_mean_size": 8.3}, "r²SCAN+rVV10 against RPA+rSE": {"on_each_member's_sign": {"agree": 2, "disagree": 0}, "on_each_pair's_order": {"agree": 1, "disagree": 0}, "mean_difference": -0.04, "mean_absolute_difference_as_percent_of_the_mean_size": 21.1, "mean_absolute_difference_in_changes_between_members_as_percent_of_their_mean_size": 33.3}, "rev-vdW-DF2 against RPA+rSE": {"on_each_member's_sign": {"agree": 2, "disagree": 0}, "on_each_pair's_order": {"agree": 1, "disagree": 0}, "mean_difference": -0.005, "mean_absolute_difference_as_percent_of_the_mean_size": 2.6, "mean_absolute_difference_in_changes_between_members_as_percent_of_their_mean_size": 8.3}, "RPBE-D3 against RPA+rSE": {"on_each_member's_sign": {"agree": 2, "disagree": 0}, "on_each_pair's_order": {"agree": 1, "disagree": 0}, "mean_difference": -0.04, "mean_absolute_difference_as_percent_of_the_mean_size": 21.1, "mean_absolute_difference_in_changes_between_members_as_percent_of_their_mean_size": 0.0}, "HSE06-D3 against RPA+rSE": {"on_each_member's_sign": {"agree": 2, "disagree": 0}, "on_each_pair's_order": {"agree": 1, "disagree": 0}, "mean_difference": -0.095, "mean_absolute_difference_as_percent_of_the_mean_size": 50.0, "mean_absolute_difference_in_changes_between_members_as_percent_of_their_mean_size": 75.0}, "ωB97M-V against RPA+rSE": {"on_each_member's_sign": {"agree": 2, "disagree": 0}, "on_each_pair's_order": {"agree": 1, "disagree": 0}, "mean_difference": -0.055, "mean_absolute_difference_as_percent_of_the_mean_size": 28.9, "mean_absolute_difference_in_changes_between_members_as_percent_of_their_mean_size": 58.3}}}]}